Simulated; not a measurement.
{"property": "nucleation of a metal on a surface: a small cluster, flat against heaped", "metal": "Ir", "atoms": 4, "substrate": "TiN(111), with a full layer of NH in the places of the next N", "series": ["Ir clusters on TiN(111), with a full layer of NH in the places of the next N, by the number of atoms", "Clusters of 4 atoms on TiN(111), with a full layer of NH in the places of the next N, by the metal", "Clusters of 4 Ir atoms, by the substrate"], "slab": "The slab was cut from the bulk crystal, with 7 atomic layers, of which 4 are Ti. The lowest 3 are held at the bulk's places. A held layer of O covers its back. Its cell has 120 atoms. The full, ordered layer is an idealised ending.", "method": "Plane-wave PAW DFT, with a dipole correction, a 3×3 k-mesh and 0.15 eV of Gaussian smearing, from which the energies are extrapolated to none. r²SCAN+rVV10 (cutoff 570 eV) chose the structures. RPBE (510 eV) and PBEsol (510 eV) relaxed those again wherever they give a value, with no wider search. All are on r²SCAN+rVV10's lattice. In the DFT code each final energy had a search for lower electronic states with collinear spins, which doesn't try every magnetic order. There is no spin–orbit, zero-point or thermal term, and no vibrations were calculated. The free atom is in each method's lowest state, which needn't be the real atom's.", "search": "The learned potentials PET-MAD-S v1.6.0 and PET-OMat-S v1.0.0 (with D3) and a third one relaxed 522 random, grown and altered starts, some of them as deep as the lone adatom, and any that split or came within 4.3 Å of its periodic image was dropped. r²SCAN+rVV10 at 450 eV on a 2×2 k-mesh shifted off Γ began to relax 26 of their low structures, and went on with 12, of which 6 had the full settings. A potential also chose some of the relaxations' steps, but every structure here ends on DFT's own forces (at most 0.06 eV/Å, or 0.08 in the other relaxed methods). The lone adatom was relaxed from a structure that another search had found.", "definitions": "A cluster is heaped if an atom sits on top of others, or stands over 1.2 Å above one and clearly further from the slab, so an upright one counts. Any other is called flat, and can be tilted, puckered or even three-dimensional. Either may be a saddle. One under which a bond of the slab has parted counts apart, as reacted. Reactions, alloying and defects weren't searched for. But for their difference, the energies are of the lower of flat and heaped, and a positive binding is a gain.", "known_errors": "This method missed our own marks against measurements. In r²SCAN+rVV10, dimers' binding on metals had a median error of 47% (0.09 eV; always guessing the measured median gives 34%), too strong in 6 of 14, with the right sign in 10 of 11 changes over 0.1 eV. Lone atoms' binding, nearly all on metals, had a median error of 26% (0.53 eV; always guessing the measured median gives 15%), too strong in 21 of 26, with the right sign in 48 of 62 changes over 0.1 eV. Whether the flat cluster of six is the lower gave the observed wetting in 50 of 59 pairs, and wrongly said 'wets' in 9 and 'does not wet' in 0, while guessing that metals alone are wetted gets 50. No nitride, silica or passivated face was among these. A search of twice the effort from another seed, on 25 random pairs of this sort, ended over 0.1 eV lower for 8 of 129 structures and as much higher for 1 (by at most 1.2 eV, or 11% of that one's binding against free atoms). It found 6 forms that the first hadn't, and missed 3. With a denser mesh (and a metal one layer thicker) or a wider sheet, the binding per atom of 12 clusters of four against free atoms moved by at most 0.09 eV (2%). Heaped less flat moved by at most 0.11 eV (10% of its mean size), but for one case whose new search missed the lowest heap, by 2.0 eV.", "doubts": ["Some of these results are doubtful; see the notes after them."], "energies_eV": {"heaped less flat, for the whole cluster (positive if flat is lower)": {"r²SCAN+rVV10": -1.05, "RPBE": -0.49, "PBEsol": -2.14}, "binding per atom, against lone adatoms": {"r²SCAN+rVV10": 1.17, "RPBE": 1.17, "PBEsol": 0.64}, "binding of the last atom, against a lone adatom": {"r²SCAN+rVV10": 2.0, "RPBE": 2.05, "PBEsol": 1.46}, "energy per atom over the bulk metal": {"r²SCAN+rVV10": 3.41, "RPBE": 3.0, "PBEsol": 3.3}, "binding per atom, against free atoms": {"r²SCAN+rVV10": 4.17, "RPBE": 3.53, "PBEsol": 5.07}, "binding against two clusters, of 2 and 2 atoms": {"r²SCAN+rVV10": 2.95, "RPBE": 2.17, "PBEsol": 2.63}}, "agreement_on_the_sign": {"heaped less flat, for the whole cluster (positive if flat is lower)": "all 3 methods agree", "binding per atom, against lone adatoms": "all 3 methods agree"}, "reacted_over_the_lowest_intact_in_r²SCAN+rVV10_eV": -3.39, "structures_in_r²SCAN+rVV10": {"surface_cell_ang": [[10.35, 0.0], [-5.17, 8.96]], "flat": {"shape": "planar", "raised_atoms": 0, "distances_between_neighbours_ang": [2.33, 2.33, 2.33, 2.33, 3.29, 3.29], "each_atom's_nearest_in_the_slab_ang": ["H 2.37", "H 2.19", "H 2.19", "H 2.29"], "heights_over_the_clean_slab's_highest_atom_but_H_ang": [3.22, 3.2, 3.2, 3.21], "largest_move_of_a_slab_atom_but_H_ang": 0.04, "bader_charge_e": -0.52, "atoms'_Hirshfeld_moments_muB": [1.7, 1.7, 1.7, 1.7], "moment_of_the_cell_muB": 6.9, "work_function_eV": 4.62, "binding_within_the_cluster_lifted_off_and_frozen_eV": 13.53, "binding_of_that_frozen_cluster_to_the_slab_eV": 2.11, "distance_to_its_periodic_image_ang": 7.1, "atoms_from_its_middle_ang": ["Ir 1.65 0.00 0.01", "Ir 0.00 1.65 -0.01", "Ir 0.00 -1.65 -0.01", "Ir -1.65 0.00 0.01"], "nearest_slab_atoms_ang": ["H 0.09 -1.49 -2.19", "H 0.09 1.50 -2.19", "H -2.28 0.00 -2.20", "H 2.51 0.01 -2.20", "N 0.12 -1.49 -3.24", "N 0.12 1.50 -3.24", "N -2.46 0.01 -3.23", "N 2.70 0.01 -3.22"]}, "heaped": {"shape": "three-dimensional", "raised_atoms": 2, "distances_between_neighbours_ang": [2.39, 2.45, 2.5, 2.5, 2.53, 2.53], "each_atom's_nearest_in_the_slab_ang": ["H 2.58", "H 2.58", "N 2.06, N 2.06, N 2.15", "N 2.00"], "heights_over_the_clean_slab's_highest_atom_but_H_ang": [3.25, 3.25, 1.11, 1.87], "largest_move_of_a_slab_atom_but_H_ang": 0.29, "bader_charge_e": 0.13, "atoms'_Hirshfeld_moments_muB": [0.0, 0.0, 0.0, 0.0], "moment_of_the_cell_muB": -0.1, "work_function_eV": 4.01, "binding_within_the_cluster_lifted_off_and_frozen_eV": 11.9, "binding_of_that_frozen_cluster_to_the_slab_eV": 4.79, "distance_to_its_periodic_image_ang": 8.1, "atoms_from_its_middle_ang": ["Ir -0.27 -1.20 0.88", "Ir -0.27 1.20 0.88", "Ir -0.89 0.00 -1.26", "Ir 1.44 0.00 -0.50"], "nearest_slab_atoms_ang": ["N 2.60 0.00 -2.13", "N -0.21 -1.63 -2.33", "N -0.21 1.63 -2.33", "N -2.81 0.00 -2.23", "H 0.04 -2.18 -1.49", "H 0.04 2.18 -1.49", "H 3.56 0.00 -1.77", "H -3.43 0.00 -1.43", "Ti 0.79 0.00 -3.19", "Ti -1.90 -1.50 -3.40", "Ti -1.90 1.50 -3.40", "H 2.37 -2.92 -1.37", "H 2.37 2.92 -1.37", "N -0.99 0.00 -4.60"]}, "reacted": {"shape": "planar", "distances_between_neighbours_ang": [2.57, 2.61, 2.68, 2.73], "each_atom's_nearest_in_the_slab_ang": ["N 2.01, N 2.04, N 2.07", "N 2.02, N 2.03, N 2.08", "N 2.03, N 2.03, N 2.08", "N 1.94, N 2.11, N 2.13"], "heights_over_the_clean_slab's_highest_atom_but_H_ang": [0.76, 0.75, 0.89, 0.71], "slab_bonds_parted": {"N–Ti": 4}, "largest_move_of_a_slab_atom_but_H_ang": 1.17, "bader_charge_e": 0.66, "atoms'_Hirshfeld_moments_muB": [0.0, 0.0, 0.0, 0.0], "moment_of_the_cell_muB": 0.0, "work_function_eV": 3.03, "distance_to_its_periodic_image_ang": 5.6, "atoms_from_its_middle_ang": ["Ir -1.75 1.05 -0.02", "Ir 0.48 2.33 -0.02", "Ir 0.50 -0.40 0.11", "Ir 0.77 -2.99 -0.07"], "nearest_slab_atoms_ang": ["N 2.12 -1.62 0.13", "N -1.44 -0.94 -0.14", "N -1.40 3.06 -0.15", "N 2.02 1.01 -0.08", "N -3.73 1.05 -0.62", "N 1.47 4.06 -0.61", "N 1.36 -4.92 -0.65", "N -1.19 -3.58 -0.65", "Ti -0.40 -1.91 -1.88", "Ti 2.40 -3.43 -1.87", "Ti -0.27 1.02 -2.05", "H 1.62 4.59 0.25", "Ti 2.37 2.47 -1.76", "Ti -0.30 4.01 -1.80", "H -1.69 -3.69 0.23", "H -4.32 1.04 0.21", "H 1.46 -5.46 0.21", "Ti 2.41 -0.44 -1.65", "Ti -2.83 2.58 -1.81", "Ti -2.84 -0.50 -1.79", "H 2.74 -1.53 0.94", "H -1.85 -1.56 0.55", "H 2.75 1.05 0.63", "H -1.76 3.72 0.53", "Ti -0.28 -4.90 -1.84", "N 0.57 -3.42 -3.09", "N 0.60 2.52 -3.10", "N -2.01 1.06 -3.10", "N 0.60 -0.47 -3.07", "H 4.11 -3.36 0.21"]}}, "lone_adatom": {"binding_against_the_free_atom_eV": {"r²SCAN+rVV10": 3.0, "RPBE": 2.36, "PBEsol": 4.43}, "in_r²SCAN+rVV10": {"each_atom's_nearest_in_the_slab_ang": ["N 1.96, N 1.96, N 1.96"], "heights_over_the_clean_slab's_highest_atom_but_H_ang": [0.71], "largest_move_of_a_slab_atom_but_H_ang": 0.29, "bader_charge_e": 0.27, "atoms'_Hirshfeld_moments_muB": [0.0], "moment_of_the_cell_muB": 0.0, "work_function_eV": 2.74}}, "free_atom's_unpaired_electrons": {"r²SCAN+rVV10": 3.0, "RPBE": 3.0, "PBEsol": 3.0}, "bulk_metal_cohesive_energy_eV": {"r²SCAN+rVV10": 7.58, "RPBE": 6.53, "PBEsol": 8.38}, "clean_slab_in_r²SCAN+rVV10": {"work_function_eV": 2.51}, "other_runs": "Those of the lone adatom, the clean slab and the other references are in this pair's record of two atoms, and each smaller cluster's in its own.", "notes_on_the_results": {"doubts": ["With 3 atoms a structure that is over 1 eV lower counts as reacted only because it stretches a bond by under 0.3 Å past our limit. So energies that use that size rest on that limit, and can jump between sizes or metals.", "The flat cluster rests on top of the surface's caps, 2.1 Å higher than the foot of the heaped one, which reaches between them, so heaped less flat isn't a preference of shape. Starts at the lone adatom's depth left no lower intact flat one, though a flat one between them may have been missed.", "With 1, 2, 3 and 4 Ir a reacted structure lies lower in r²SCAN+rVV10, so the intact ones that the energies use are only metastable."]}, "run_times": ["relaxations with a learned potential, and not DFT, 5 runs (124 atoms): 1 to 18 s each on one shared H100.", "search for a cluster's structures on the learned potential PET-MAD-S v1.6.0 (124 atoms): 651 s on 8 vCPUs (AMD EPYC).", "search for a cluster's structures on the learned potential PET-OMat-S v1.0.0 (124 atoms): 915 s on 8 vCPUs (AMD EPYC).", "r²SCAN+rVV10 points of a first look at a cluster, in the DFT code, 10 runs (124 atoms): 86 to 215 s each on 16 vCPUs (AMD EPYC).", "r²SCAN+rVV10 points of a first look at a cluster (first steps chosen on PET-OMat-S v1.0.0, corrected to them), in the DFT code, 9 runs (124 atoms): 97 to 333 s each on 16 vCPUs (AMD EPYC).", "r²SCAN+rVV10 points of a first look at a cluster (first steps chosen on PET-MAD-S v1.6.0, corrected to them), in the DFT code, 6 runs (124 atoms): 110 to 252 s each on 16 vCPUs (AMD EPYC).", "r²SCAN+rVV10 points that relax a cluster (first steps chosen on PET-OMat-S v1.0.0, corrected to them), in the DFT code, 2 runs (124 atoms): 418 to 639 s each on 16 vCPUs (AMD EPYC).", "r²SCAN+rVV10 points that relax a cluster (first steps chosen on PET-MAD-S v1.6.0, corrected to them), in the DFT code (124 atoms): 359 s on 16 vCPUs (AMD EPYC).", "r²SCAN+rVV10 points that relax a cluster, with the search for lower states (first steps chosen on PET-MAD-S v1.6.0, corrected to them), in the DFT code, 2 runs (124 atoms): 1,084 to 1,388 s each on 32 vCPUs (AMD EPYC).", "r²SCAN+rVV10 points that relax a cluster, with the search for lower states, in the DFT code, 3 runs (124 atoms): 1,003 to 1,953 s each on 32 vCPUs (AMD EPYC).", "r²SCAN+rVV10 points that relax a cluster, with the search for lower states (first steps chosen on PET-OMat-S v1.0.0, corrected to them), in the DFT code (124 atoms): 860 s on 32 vCPUs (AMD EPYC).", "search for a cluster's structures at the lone adatom's depth, on the learned potential PET-MAD-S v1.6.0, 2 runs (124 atoms): 175 to 220 s each on 16 vCPUs (Intel Xeon).", "search for a cluster's structures at the lone adatom's depth, on the learned potential PET-OMat-S v1.0.0, 2 runs (124 atoms): 119 to 157 s each on 16 vCPUs (AMD EPYC).", "r²SCAN+rVV10 points of a first look at a cluster (first steps chosen on PET-OMat-S v1.0.0, corrected to them), in the DFT code (124 atoms): 23 s on one H100.", "RPBE points that relax a cluster, with the search for lower states (first steps chosen on PET-MAD-S v1.6.0, corrected to them), in the DFT code (124 atoms): 1,202 s on 32 vCPUs (Intel Xeon).", "PBEsol points that relax a cluster, with the search for lower states (first steps chosen on PET-MAD-S v1.6.0, corrected to them), in the DFT code (124 atoms): 1,528 s on 32 vCPUs (Intel Xeon).", "r²SCAN+rVV10 single points of a cluster lifted off its slab, with the search for lower states, in the DFT code, 2 runs (4 atoms): 395 to 409 s each on 8 vCPUs (AMD EPYC).", "RPBE points that relax a cluster, with the search for lower states, in the DFT code (124 atoms): 1,308 s on 32 vCPUs (Intel Xeon).", "PBEsol points that relax a cluster, with the search for lower states, in the DFT code (124 atoms): 845 s on 32 vCPUs (Intel Xeon)."]}